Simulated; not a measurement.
{"material": "C2/m Ni₃Sn₄(001) on P-62m SrAs(10-10)", "family": "metals on semiconductors and insulators", "design": {"substrate": "SrAs", "film": "Ni3Sn4", "fit": 1}, "method": "One abrupt interface between two stoichiometric slabs in vacuum, at 0 K, with the film strained to the substrate. Indices are on the axes of each space group's standard setting. Each crystal was relaxed beforehand in r²SCAN+rVV10 in VASP. The learned potential PET-MAD ranked its faces and endings, and with D3 chose the arrangement, and but for magnetic metals and some other magnets set the film's thinning and inner displacements and each slab's far face, which DFT holds as they are. r²SCAN+rVV10 in our DFT code (PAW, 480 eV, dipole correction) relaxed up to 6 Å on each side of the interface, and the same atoms of each slab alone, for up to three pairs of endings. The values are those of the pair with the highest work of separation less the cost of its two cuts, which is the potential's less what the bare slabs gain in DFT. Band edges are those of the unstrained bulk crystals in HSE06, plus any spin–orbit shift from r²SCAN in VASP, lined up by the atoms' potentials in each slab's middle, and followed to the interface along any field there.", "check_against_measurements": {"summary": "The barriers were compared with published measurements on 249 pairs, whatever face was measured and with a pair's two barriers related by its measured gap, and were 0.45 eV off for electrons and 0.53 for holes (root mean square), with the largest misses on wide gaps. Their differences between two substrates under one metal beat predicting none, though for electrons only narrowly without the gaps of over 5 eV, but those between two metals on one substrate didn't: they were 0.44 eV off against 0.38, though 70% of those measured at 0.2 eV or more had the right sign. The works were compared with those of 62 pairs, mostly from liquid drops on ceramics or glass and then raised by 28% (the median by which the solid metals' calculated surface energies exceed their liquids' measured surface tensions), and were 0.76 J/m² too high on average, most of all on nitrides, SiC and diamond, and their differences were worse than predicting none (1.04 against 0.54 J/m²). The dipole is unchecked. Where two metals' barriers were calculated to differ by 0.65 eV or more, the measured difference was typically a third of that, so a ranking of metals is the calculation's, and may not hold in real contacts. The 25 electron barriers that were calculated at 0.6 eV or less, with 1.5 eV or more for holes, were 0.5 eV too low on average. About a fifth of the library was added after this comparison: most of its magnets, ordered alloys and semimetals, every crystal of over 24 atoms, and those with Pr, Nd or a noble gas. Eleven electron barriers with those metals, seven of them Cr's, were then 0.77 eV off, or 0.43 without Cr on BN, which was 2.2 eV too low. Three more were stopped unfinished.", "properties": {"electron barrier": {"bar": "missed, with an error in a change of substrate of 0.63 eV, against a bar of 0.40 and 1.31 for predicting no change", "least_change_taken_as_resolved": "0.65 eV"}, "hole barrier": {"bar": "missed, with an error in a change of substrate of 0.80 eV, against a bar of 0.40 and 1.71 for predicting no change", "least_change_taken_as_resolved": "0.8 eV"}}, "failed": {"a barrier's change between two metals on one substrate": "an error of 0.44 eV, against a bar of 0.40 and 0.38 for predicting no change", "work of separation": "an error in a change of 1.04 J/m², against a bar of 0.45 and 0.54 for predicting no change"}}, "known_limit": "Against measurements of liquid metals on crystals with a gap, this method's works of separation did worse than predicting no change. They are those of ideal, clean faces, and can be many times the measured ones, above all on diamond, SiC and nitrides.", "warnings": ["Nothing tests how far the two crystals would react in time, or whether this interface could be grown. Other faces, endings or oxygen contents can give very different values."], "caution": "Some of these results are doubtful; see the notes after them.", "substrate": {"formula": "SrAs", "space_group": "P-62m", "lattice_lengths_A": [8.263, 8.263, 6.242], "face": "(10-10)", "cells_in_the_ending": 1, "outer_planes_before_relaxing": "SrAs₂, Sr at 0.3 Å, Sr₂As₂ at 2.5 Å", "on_the_relaxed_bare_face": "each element's outermost atom lies at a depth of 0.0 Å for Sr and 0.0 Å for As", "hse06_gap_eV": 0.57, "r2scan_rvv10_gap_without_spin_orbit_coupling_eV": 0.3, "spin_orbit_coupling_included": true, "bare_ionisation_energy_eV": 3.29, "bare_electron_affinity_eV": 2.72}, "film": {"formula": "Ni3Sn4", "space_group": "C2/m", "lattice_lengths_A": [12.135, 4.041, 5.201], "face": "(001)", "cells_in_the_ending": 1, "outer_planes_before_relaxing": "NiSn, Sn at 0.7 Å, Ni at 1.7 Å, Sn at 2.6 Å", "on_the_relaxed_bare_face": "each element's outermost atom lies at a depth of 0.0 Å for Sn and 0.0 Å for Ni", "note": "The lattice lengths are the unstrained crystal's, and the bare levels the strained film's.", "bare_work_function_eV": 4.39}, "fit": "4 cells of Ni₃Sn₄(001) on 2 of SrAs(10-10), with [010] along [1-210], in 103.2 Å² and 180 atoms; the film is strained by +2.9% and +2.2% in the plane and −1.8% along its normal", "values": {"electron_barrier_eV": -0.04, "hole_barrier_eV": 0.62, "work_of_separation_J_per_m2": 1.31, "shortest_distance_across_A": 2.43, "interface_dipole_eV": 1.71}, "standard_errors": {"electron_barrier_eV": 0.2, "hole_barrier_eV": 0.2, "interface_dipole_eV": 0.2}, "definitions": {"electron_barrier_eV": "The substrate's conduction edge less the Fermi level.", "hole_barrier_eV": "The Fermi level less the substrate's valence edge.", "work_of_separation_J_per_m2": "The energy to part the interface into two relaxed slabs, with the film still strained.", "shortest_distance_across_A": "The shortest distance between an atom of the substrate and one of the film.", "interface_dipole_eV": "How far joining raises the film's levels against the substrate's, from where a common vacuum level puts them.", "standard_errors": "Rough allowances for tied endings, a field in a slab, charge in r²SCAN's bands or a semimetal's gap on the k-mesh. They aren't statistical, and leave out the method's own error."}, "search": ["the learned potential PET-MAD, with D3's dispersion, relaxed 32 placings, and has a work of separation of 1.40 J/m² for this one", "SrAs ends, before relaxing and in one cell of its face, in SrAs₂, Sr at 0.3 Å, Sr₂As₂ at 2.5 Å", "Ni₃Sn₄ ends, before relaxing and in one cell of its face, in NiSn, Sn at 0.7 Å, Ni at 1.7 Å, Sn at 2.6 Å"], "other_endings": [], "bonding": "shortest distance across 2.43 Å (Ni–As, the film's atom first); contacts within 1.17 times their covalent radii and 0.7 Å of both atoms' shortest: Ni–As 3.9 per nm² at 2.43–2.65 Å, Sn–As 2.9 per nm² at 2.75–2.92 Å, Ni–Sr 2.9 per nm² at 2.76–3.32 Å, Sn–Sr 6.8 per nm² at 3.11–3.54 Å", "structure": {"cell_A": [[0.0, 8.263, 0.0], [-12.484, 0.0, 0.0], [0.0, 0.0, 56.0]], "symbols": "Sr As As Sr Sr Sr As As Sr As As Sr Sr As As Sr Sr Sr As As Sr As As Sr Sr As As Sr Sr Sr As As Sr As As Sr Sr As As Sr Sr Sr As As Sr As As Sr Sr As As Sr Sr Sr As As Sr As As Sr Sr As As Sr Sr Sr As As Sr As As Sr Sr As As Sr Sr Sr As As Sr As As Sr Sr As As Sr Sr Sr As As Sr As As Sr Ni Sn Sn Ni Sn Sn Ni Ni Sn Sn Ni Sn Sn Ni Ni Sn Sn Ni Sn Sn Ni Ni Sn Sn Ni Sn Sn Ni Ni Sn Sn Ni Sn Sn Ni Ni Sn Sn Ni Sn Sn Ni Ni Sn Sn Ni Sn Sn Ni Ni Sn Sn Ni Sn Sn Ni Ni Sn Sn Ni Sn Sn Ni Ni Sn Sn Ni Sn Sn Ni Ni Sn Sn Ni Sn Sn Ni Ni Sn Sn Ni Sn Sn Ni", "substrate_atoms": 96, "positions_from_the_learned_potential_A": [[-3.12, 2.33, 7.32], [-1.25, 0.03, 7.41], [-5.0, 0.03, 7.41], [-6.24, 5.6, 7.55], [-6.25, 1.59, 9.76], [-3.12, 7.09, 9.7], [-1.86, 4.14, 9.6], [-4.38, 4.14, 9.61], [-6.24, 5.41, 11.91], [-1.28, 0.0, 12.08], [-4.97, 0.0, 12.08], [-3.12, 2.66, 12.23], [-3.12, 6.8, 14.31], [-1.28, 4.13, 14.46], [-4.97, 4.13, 14.46], [-6.24, 1.28, 14.63], [-6.24, 5.7, 16.85], [-3.12, 2.93, 16.85], [-1.88, 0.0, 16.85], [-4.37, 0.0, 16.85], [-6.24, 1.28, 19.07], [-1.28, 4.13, 19.23], [-4.97, 4.13, 19.23], [-3.12, 6.8, 19.39], [-3.12, 2.66, 21.46], [-1.28, 8.26, 21.62], [-4.97, 8.26, 21.62], [-6.24, 5.41, 21.78], [-6.24, 1.57, 24.0], [-3.12, 7.06, 24.0], [-1.88, 4.13, 24.0], [-4.37, 4.13, 24.0], [-6.24, 5.41, 26.22], [-1.28, 0.0, 26.39], [-4.97, 0.0, 26.39], [-3.12, 2.66, 26.54], [-3.12, 6.8, 28.62], [-1.28, 4.13, 28.77], [-4.97, 4.13, 28.77], [-6.24, 1.28, 28.94], [-6.26, 5.8, 31.07], [-3.12, 2.89, 31.14], [-1.87, 8.22, 31.08], [-4.37, 0.02, 31.19], [-6.28, 1.36, 33.36], [-1.24, 3.94, 33.62], [-5.01, 4.24, 33.41], [-2.93, 6.61, 33.52], [-9.36, 2.33, 7.32], [-7.5, 0.03, 7.41], [-11.24, 0.03, 7.41], [-12.48, 5.6, 7.55], [-0.0, 1.59, 9.76], [-9.36, 7.09, 9.7], [-8.11, 4.14, 9.6], [-10.62, 4.14, 9.61], [0.0, 5.41, 11.91], [-7.52, 0.0, 12.08], [-11.21, 0.0, 12.08], [-9.36, 2.66, 12.23], [-9.36, 6.8, 14.31], [-7.52, 4.13, 14.46], [-11.21, 4.13, 14.46], [0.0, 1.28, 14.63], [0.0, 5.7, 16.85], [-9.36, 2.93, 16.85], [-8.12, 0.0, 16.85], [-10.61, 0.0, 16.85], [0.0, 1.28, 19.07], [-7.52, 4.13, 19.23], [-11.21, 4.13, 19.23], [-9.36, 6.8, 19.39], [-9.36, 2.66, 21.46], [-7.52, 8.26, 21.62], [-11.21, 8.26, 21.62], [0.0, 5.41, 21.78], [0.0, 1.57, 24.0], [-9.36, 7.06, 24.0], [-8.12, 4.13, 24.0], [-10.61, 4.13, 24.0], [0.0, 5.41, 26.22], [-7.52, 0.0, 26.39], [-11.21, 0.0, 26.39], [-9.36, 2.66, 26.54], [-9.36, 6.8, 28.62], [-7.52, 4.13, 28.77], [-11.21, 4.13, 28.77], [0.0, 1.28, 28.94], [-12.46, 5.68, 31.14], [-9.36, 2.94, 31.18], [-8.11, 0.06, 31.15], [-10.62, 8.26, 31.08], [-0.04, 1.15, 33.24], [-7.52, 4.36, 33.62], [-11.24, 4.05, 33.52], [-9.41, 6.92, 33.62], [-4.4, 1.23, 48.64], [-5.95, 7.43, 48.68], [-9.02, 1.23, 48.26], [-6.64, 1.23, 47.26], [-4.2, 1.23, 46.21], [-7.14, 7.43, 45.72], [-8.82, 1.24, 45.54], [-9.27, 7.44, 43.94], [-4.75, 7.43, 43.83], [-7.65, 1.23, 43.21], [-5.26, 1.21, 42.28], [-9.1, 7.4, 41.35], [-5.75, 7.39, 40.73], [-7.49, 1.19, 40.62], [-7.91, 7.36, 39.02], [-9.62, 1.19, 38.87], [-6.23, 1.19, 38.51], [-3.85, 1.21, 37.4], [-7.7, 7.49, 36.4], [-4.68, 7.44, 35.98], [-6.09, 1.24, 36.12], [-10.65, 3.3, 48.64], [-12.2, 1.24, 48.68], [-2.77, 3.3, 48.26], [-0.4, 3.3, 47.26], [-10.44, 3.3, 46.21], [-0.9, 1.23, 45.72], [-2.58, 3.3, 45.54], [-3.02, 1.24, 43.94], [-11.0, 1.24, 43.83], [-1.41, 3.3, 43.21], [-11.5, 3.28, 42.28], [-2.86, 1.2, 41.35], [-12.0, 1.19, 40.73], [-1.25, 3.26, 40.62], [-1.68, 1.21, 38.99], [-3.35, 3.32, 38.9], [-0.1, 3.25, 38.2], [-10.14, 3.24, 37.34], [-1.5, 1.13, 36.33], [-10.58, 1.2, 35.82], [-12.45, 3.28, 35.59], [-4.4, 5.37, 48.64], [-5.95, 3.3, 48.68], [-9.02, 5.36, 48.26], [-6.64, 5.36, 47.26], [-4.2, 5.37, 46.21], [-7.14, 3.3, 45.72], [-8.82, 5.37, 45.54], [-9.27, 3.3, 43.94], [-4.75, 3.3, 43.83], [-7.65, 5.36, 43.21], [-5.26, 5.34, 42.28], [-9.1, 3.27, 41.35], [-5.75, 3.26, 40.73], [-7.49, 5.32, 40.62], [-7.91, 3.27, 39.02], [-9.6, 5.3, 38.91], [-6.35, 5.3, 38.14], [-3.91, 5.33, 37.25], [-7.82, 3.1, 36.27], [-4.52, 3.25, 35.94], [-6.23, 5.28, 35.47], [-10.65, 7.43, 48.64], [-12.2, 5.37, 48.68], [-2.77, 7.43, 48.26], [-0.4, 7.43, 47.26], [-10.44, 7.43, 46.21], [-0.9, 5.36, 45.72], [-2.58, 7.43, 45.54], [-3.02, 5.37, 43.94], [-11.0, 5.37, 43.83], [-1.41, 7.43, 43.21], [-11.5, 7.41, 42.28], [-2.86, 5.33, 41.35], [-12.0, 5.33, 40.73], [-1.25, 7.39, 40.62], [-1.64, 5.33, 39.02], [-3.36, 7.37, 38.87], [-0.02, 7.45, 38.37], [-10.1, 7.37, 37.35], [-1.49, 5.45, 36.36], [-10.89, 5.29, 36.03], [-12.31, 7.46, 35.88]], "relaxed_positions_A": [[-3.12, 2.33, 7.32], [-1.25, 0.03, 7.41], [-5.0, 0.03, 7.41], [-6.24, 5.6, 7.55], [-6.25, 1.59, 9.76], [-3.12, 7.09, 9.7], [-1.86, 4.14, 9.6], [-4.38, 4.14, 9.61], [-6.24, 5.41, 11.91], [-1.28, 0.0, 12.08], [-4.97, 0.0, 12.08], [-3.12, 2.66, 12.23], [-3.12, 6.8, 14.31], [-1.28, 4.13, 14.46], [-4.97, 4.13, 14.46], [-6.24, 1.28, 14.63], [-6.24, 5.7, 16.85], [-3.12, 2.93, 16.85], [-1.88, 0.0, 16.85], [-4.37, 0.0, 16.85], [-6.24, 1.28, 19.07], [-1.28, 4.13, 19.23], [-4.97, 4.13, 19.23], [-3.12, 6.8, 19.39], [-3.12, 2.66, 21.46], [-1.28, 8.26, 21.62], [-4.97, 8.26, 21.62], [-6.24, 5.41, 21.78], [-6.24, 1.57, 24.0], [-3.12, 7.06, 24.0], [-1.88, 4.13, 24.0], [-4.37, 4.13, 24.0], [-6.24, 5.41, 26.22], [-1.28, 0.0, 26.39], [-4.97, 0.0, 26.39], [-3.12, 2.66, 26.54], [-3.12, 6.8, 28.62], [-1.28, 4.13, 28.77], [-4.97, 4.13, 28.77], [-6.24, 1.28, 28.94], [-6.26, 5.79, 31.1], [-3.12, 2.89, 31.18], [-1.88, 8.22, 31.08], [-4.37, 0.01, 31.17], [-6.28, 1.35, 33.4], [-1.24, 3.95, 33.63], [-4.99, 4.21, 33.4], [-2.93, 6.61, 33.54], [-9.36, 2.33, 7.32], [-7.5, 0.03, 7.41], [-11.24, 0.03, 7.41], [-12.48, 5.6, 7.55], [-0.0, 1.59, 9.76], [-9.36, 7.09, 9.7], [-8.11, 4.14, 9.6], [-10.62, 4.14, 9.61], [0.0, 5.41, 11.91], [-7.52, 0.0, 12.08], [-11.21, 0.0, 12.08], [-9.36, 2.66, 12.23], [-9.36, 6.8, 14.31], [-7.52, 4.13, 14.46], [-11.21, 4.13, 14.46], [0.0, 1.28, 14.63], [0.0, 5.7, 16.85], [-9.36, 2.93, 16.85], [-8.12, 0.0, 16.85], [-10.61, 0.0, 16.85], [0.0, 1.28, 19.07], [-7.52, 4.13, 19.23], [-11.21, 4.13, 19.23], [-9.36, 6.8, 19.39], [-9.36, 2.66, 21.46], [-7.52, 8.26, 21.62], [-11.21, 8.26, 21.62], [0.0, 5.41, 21.78], [0.0, 1.57, 24.0], [-9.36, 7.06, 24.0], [-8.12, 4.13, 24.0], [-10.61, 4.13, 24.0], [0.0, 5.41, 26.22], [-7.52, 0.0, 26.39], [-11.21, 0.0, 26.39], [-9.36, 2.66, 26.54], [-9.36, 6.8, 28.62], [-7.52, 4.13, 28.77], [-11.21, 4.13, 28.77], [0.0, 1.28, 28.94], [-12.47, 5.69, 31.14], [-9.36, 2.93, 31.22], [-8.12, 0.06, 31.15], [-10.61, 8.26, 31.08], [-0.04, 1.15, 33.26], [-7.53, 4.31, 33.65], [-11.26, 4.04, 33.5], [-9.42, 6.9, 33.63], [-4.38, 1.25, 48.65], [-5.93, 7.45, 48.7], [-8.99, 1.25, 48.28], [-6.62, 1.25, 47.28], [-4.18, 1.25, 46.23], [-7.12, 7.44, 45.73], [-8.8, 1.25, 45.56], [-9.24, 7.45, 43.96], [-4.73, 7.45, 43.85], [-7.63, 1.24, 43.23], [-5.23, 1.23, 42.3], [-9.08, 7.41, 41.37], [-5.73, 7.41, 40.74], [-7.46, 1.21, 40.64], [-7.92, 7.36, 39.03], [-9.61, 1.2, 38.87], [-6.22, 1.18, 38.52], [-3.84, 1.23, 37.4], [-7.73, 7.54, 36.41], [-4.69, 7.47, 35.97], [-6.08, 1.29, 36.15], [-10.62, 3.31, 48.65], [-12.17, 1.25, 48.7], [-2.75, 3.31, 48.28], [-0.38, 3.31, 47.28], [-10.42, 3.31, 46.23], [-0.88, 1.25, 45.73], [-2.56, 3.31, 45.56], [-3.0, 1.25, 43.96], [-10.97, 1.25, 43.85], [-1.39, 3.31, 43.23], [-11.48, 3.29, 42.3], [-2.84, 1.21, 41.37], [-11.97, 1.21, 40.74], [-1.22, 3.27, 40.64], [-1.7, 1.22, 39.0], [-3.34, 3.33, 38.91], [-0.12, 3.24, 38.2], [-10.16, 3.24, 37.35], [-1.51, 1.13, 36.33], [-10.55, 1.18, 35.8], [-12.42, 3.27, 35.61], [-4.38, 5.38, 48.65], [-5.93, 3.32, 48.7], [-8.99, 5.38, 48.28], [-6.62, 5.38, 47.28], [-4.18, 5.38, 46.23], [-7.12, 3.31, 45.73], [-8.8, 5.38, 45.56], [-9.24, 3.32, 43.96], [-4.73, 3.32, 43.85], [-7.63, 5.38, 43.23], [-5.23, 5.36, 42.3], [-9.08, 3.28, 41.37], [-5.73, 3.27, 40.74], [-7.46, 5.34, 40.64], [-7.9, 3.28, 39.01], [-9.61, 5.31, 38.93], [-6.37, 5.31, 38.14], [-3.92, 5.36, 37.27], [-7.84, 3.1, 36.29], [-4.52, 3.28, 35.95], [-6.24, 5.29, 35.47], [-10.62, 7.45, 48.65], [-12.17, 5.38, 48.7], [-2.75, 7.44, 48.28], [-0.38, 7.44, 47.28], [-10.42, 7.45, 46.23], [-0.88, 5.38, 45.73], [-2.56, 7.45, 45.56], [-3.0, 5.38, 43.96], [-10.97, 5.38, 43.85], [-1.39, 7.44, 43.23], [-11.48, 7.42, 42.3], [-2.84, 5.35, 41.37], [-11.97, 5.34, 40.74], [-1.22, 7.4, 40.64], [-1.63, 5.34, 39.03], [-3.35, 7.37, 38.87], [-0.03, 7.46, 38.38], [-10.12, 7.4, 37.39], [-1.51, 5.44, 36.37], [-10.88, 5.3, 36.05], [-12.33, 7.43, 35.91]], "largest_force_eV_per_A": 0.015}, "notes_on_the_results": {"warnings": ["Alone, the slab of SrAs has states deep in its gap, as a face that isn't fully reconstructed does. Its bare levels, the dipole and the work may therefore be far from a real surface's, and so may the line-up where the crystals hardly bond.", "The Fermi level has reached r²SCAN's own conduction band, whose carriers hold it back, so the barriers are less sure. The edges are read just behind the relaxed atoms.", "A negative barrier's size isn't reliable, since the edges were corrected after the charge had settled, and the k-mesh misses the band's extremum. It means that there is little or no barrier, and that the other is about the gap."]}, "run_times": ["structure search with the learned potential PET-MAD and D3 (180 atoms): 254 s on 16 vCPUs (AMD EPYC).", "r²SCAN+rVV10 potentials and edges of a bulk crystal in our DFT code (12 atoms): 8 s on 16 vCPUs (AMD EPYC).", "HSE06 band edges of a bulk crystal in our DFT code (12 atoms): 22 s on 16 vCPUs (AMD EPYC).", "r²SCAN+rVV10 relaxation of a slab in our DFT code, 3 runs (84 to 180 atoms): 108 to 1,393 s each on 16 vCPUs (Intel Xeon).", "r²SCAN+rVV10 single point of a slab in our DFT code (180 atoms): 388 s on 60 vCPUs (AMD EPYC).", "r²SCAN+rVV10 single point of a slab in our DFT code, 2 runs (84 to 96 atoms): 163 to 316 s each on 16 vCPUs (Intel Xeon)."]}